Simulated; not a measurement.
{"formula": "BaAl2Ge2O8", "space_group": "P2_1/c", "property": "band gap", "method": {"name": "HSE06, without phonons or spin–orbit coupling, but for the values that name the coupling", "program": "dft", "known_error": "In our tests on crystals other than halides to which it gave 4 to 6 eV, HSE06 missed 14 measured band gaps by 0.4 eV on average, nearly always too narrow, and 28 edges of absorption by as much, either way."}, "values": {"band_gap_eV": 5.95, "gap_type": "direct", "valence_top_at": "Γ", "conduction_bottom_at": "Γ", "least_direct_gap_eV": 5.95, "band_gap_with_spin_orbit_eV": 5.95}, "structure": {"cell": {"a": 8.733, "b": 9.821, "c": 9.263, "beta": 90.11}, "sites": [["Ba", "4e", 0.2493, 0.0887, 0.3928], ["Al", "4e", 0.0666, 0.0803, 0.7689], ["Al", "4e", 0.4321, 0.6949, 0.4371], ["Ge", "4e", 0.0636, 0.6955, 0.436], ["Ge", "4e", 0.4355, 0.0814, 0.7676], ["O", "4e", 0.0034, 0.0835, 0.1977], ["O", "4e", 0.0518, 0.6357, 0.874], ["O", "4e", 0.064, 0.1867, 0.9192], ["O", "4e", 0.2473, 0.6532, 0.4885], ["O", "4e", 0.2509, 0.0875, 0.6936], ["O", "4e", 0.4406, 0.1891, 0.916], ["O", "4e", 0.4459, 0.6361, 0.8737], ["O", "4e", 0.4983, 0.0822, 0.1959]], "relaxed_in": "r²SCAN", "starting_structure": "a guess, made by putting other elements into another crystal's structure, and relaxing or resizing it with learned potentials"}, "ground_state": {"method": "r²SCAN", "program": "dft", "energy_above_hull_meV_per_atom": 0, "band_gap_eV": 4.78, "magnetic_order": "none"}, "notes_on_the_results": {"notes": ["Spin–orbit coupling doesn't change the gap in r²SCAN on this structure, and so is taken not to change HSE06's."]}, "run_times": {"this_property": ["HSE06 single point with band energies (52 atoms, 8 k-points, bands at 4 k-points): 47 s on 32 vCPUs (Intel Xeon).", "r²SCAN+SOC single point with band energies (52 atoms, 16 k-points, with a search for the band edges over many further k-points): 56 s on 16 vCPUs (Intel Xeon).", "Together these used 40 vCPU-minutes.", "Of these, the runs added for a study of the band edges with spin–orbit coupling (methods run: r²SCAN+SOC) used 15 vCPU-minutes.", "A calculation may also rest on runs that weren't added for it."]}}